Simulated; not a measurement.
{"material": "R-3 TiNb₃O₆(11-20) on Fm-3m PbTe(100)", "family": "junctions of semiconductors and insulators", "design": {"substrate": "PbTe", "film": "TiNb3O6", "fit": 1}, "method": "One abrupt interface between two stoichiometric slabs in vacuum, at 0 K, with the film strained to the substrate. Indices are on the axes of each space group's standard setting. Each crystal was relaxed beforehand in r²SCAN+rVV10 in VASP. The learned potential PET-MAD ranked its faces and endings, and with D3 chose the arrangement, and but for magnetic metals and some other magnets set the film's thinning and inner displacements and each slab's far face, which DFT holds as they are. r²SCAN+rVV10 in our DFT code (PAW, 480 eV, dipole correction) relaxed up to 6 Å on each side of the interface, and the same atoms of each slab alone, for up to three pairs of endings. The values are those of the pair with the highest work of separation less the cost of its two cuts, which is the potential's less what the bare slabs gain in DFT. Band edges are those of the unstrained bulk crystals in HSE06, plus any spin–orbit shift, lined up by the atoms' potentials in each slab's middle, and followed to the interface along any field there. The spin–orbit shifts of PbTe are HSE06's own, on that build. They're how far the whole zone's edges move, against the mean potential, when the coupling is turned on. The spin–orbit shifts of TiNb₃O₆ are from r²SCAN in VASP.", "check_against_measurements": {"summary": "The valence offsets were compared with published measurements on 103 pairs, whatever face was measured, and the conduction offsets on 40, many of them derived from measured gaps. They were 0.91 and 0.93 eV off (root mean square). Half of the valence offsets were within 0.38 eV, but 19 missed by over 1 eV, and the worst by 3.9 eV. Sorted afterwards, those with a face that is said to be made neutral by a partly filled plane, or with a warning of a field, did no better than predicting no change, and those with a gap of over 6 eV were about 1.2 eV off. The work and the dipole are unchecked. About a fifth of the library was added after this comparison: most of its magnets, ordered alloys and semimetals, every crystal of over 24 atoms, and those with Pr, Nd or a noble gas.", "properties": {"valence offset": {"bar": "missed, with a mean error in a change of 0.92 eV, against a bar of 0.35 and 1.76 for predicting no change", "least_change_taken_as_resolved": "0.95 eV"}, "conduction offset": {"bar": "missed, with a mean error in a change of 0.70 eV, against a bar of 0.35 and 1.42 for predicting no change", "least_change_taken_as_resolved": "0.95 eV"}}}, "known_limit": "Our DFT code often warns that a k-mesh, which is shifted off Γ, lacks the crystal's symmetry. For 107 bulk crystals with that warning, the HSE06 gaps were within 0.1 eV of VASP's. Its effect on the slabs is untested.", "warnings": ["Nothing tests how far the two crystals would react in time, or whether this interface could be grown. Other faces, endings or oxygen contents can give very different values."], "caution": "Some of these results are doubtful; see the notes after them.", "substrate": {"formula": "PbTe", "space_group": "Fm-3m", "lattice_lengths_A": [6.508, 6.508, 6.508], "face": "(100)", "cells_in_the_ending": 1, "outer_planes_before_relaxing": "PbTe, PbTe at 3.3 Å", "on_the_relaxed_bare_face": "each element's outermost atom lies at a depth of 0.0 Å for Te and 0.2 Å for Pb", "hse06_gap_eV": 0.2, "r2scan_rvv10_gap_without_spin_orbit_coupling_eV": 1.03, "spin_orbit_coupling_included": true, "bare_ionisation_energy_eV": 4.71, "bare_electron_affinity_eV": 4.51}, "film": {"formula": "TiNb3O6", "space_group": "R-3", "lattice_lengths_A": [7.904, 7.904, 14.392], "face": "(11-20)", "cells_in_the_ending": 1, "outer_planes_before_relaxing": "O, O at 0.3 Å, NbO at 1.1 Å, Nb₂O at 1.9 Å (the cut goes through a plane of NbO₃, and leaves it partly filled, with O)", "on_the_relaxed_bare_face": "each element's outermost atom lies at a depth of 0.0 Å for O, 0.9 Å for Nb and 2.8 Å for Ti", "note": "The lattice lengths are the unstrained crystal's, and the bare levels the strained film's.", "hse06_gap_eV": 1.35, "r2scan_rvv10_gap_without_spin_orbit_coupling_eV": 0.72, "spin_orbit_coupling_included": true, "bare_ionisation_energy_eV": 5.56, "bare_electron_affinity_eV": 4.21}, "fit": "1 cell of TiNb₃O₆(11-20) on 3 of PbTe(100), with [1-10-1] along [001], in 63.5 Å² and 162 atoms; the film is strained by +0.8% and −4.1% in the plane and +1.6% along its normal", "values": {"valence_offset_eV": -0.86, "conduction_offset_eV": 0.29, "work_of_separation_J_per_m2": 0.54, "shortest_distance_across_A": 2.4, "interface_dipole_eV": -0.0, "alignment": "straddling (type I), with the lower conduction edge in PbTe and the higher valence edge in PbTe"}, "standard_errors": {}, "definitions": {"valence_offset_eV": "The film's valence edge less the substrate's.", "conduction_offset_eV": "The film's conduction edge less the substrate's.", "work_of_separation_J_per_m2": "The energy to part the interface into two relaxed slabs, with the film still strained.", "shortest_distance_across_A": "The shortest distance between an atom of the substrate and one of the film.", "interface_dipole_eV": "How far joining raises the film's levels against the substrate's, from where a common vacuum level puts them."}, "search": ["the learned potential PET-MAD, with D3's dispersion, relaxed 32 placings, and has a work of separation of 0.62 J/m² for this one", "PbTe ends, before relaxing and in one cell of its face, in PbTe, PbTe at 3.3 Å", "TiNb₃O₆ ends, before relaxing and in one cell of its face, in O, O at 0.3 Å, NbO at 1.1 Å, Nb₂O at 1.9 Å (the cut goes through a plane of NbO₃, and leaves it partly filled, with O)"], "other_endings": [], "bonding": "shortest distance across 2.40 Å (O–Pb, the film's atom first); contacts within 1.17 times their covalent radii and 0.7 Å of both atoms' shortest: O–Pb 1.6 per nm² at 2.40 Å, Nb–Te 1.6 per nm² at 3.05 Å", "structure": {"cell_A": [[4.602, 4.602, 0.0], [-9.203, 4.602, 0.0], [0.0, 0.0, 60.48]], "symbols": "Pb Te Pb Te Pb Te Pb Te Pb Te Pb Te Pb Te Pb Te Pb Te Pb Te Pb Te Pb Te Pb Te Pb Te Pb Te Pb Te Pb Te Pb Te Pb Te Pb Te Pb Te O O Nb O Nb O Nb O O Ti Ti O O Nb O Nb O O O Nb Nb O O O Nb O Nb O O Ti Ti O O Nb O Nb O O O Nb Nb O O O Nb O Nb O O Ti Ti O O Nb O Nb O O O Nb Nb O O O Nb O Nb O O Ti Ti O O Nb O Nb O O O Nb Nb O O O Nb O Nb O O Ti Ti O O Nb O Nb O O O Nb Nb O O O Nb O Nb O O Ti Ti O O Nb O Nb O Nb O O", "substrate_atoms": 42, "positions_from_the_learned_potential_A": [[-4.61, 4.61, 6.93], [-2.31, 6.9, 6.78], [-2.3, 6.9, 9.9], [-4.6, 4.6, 10.0], [-4.6, 4.6, 13.29], [-2.3, 6.9, 13.29], [-2.3, 6.9, 16.55], [-4.6, 4.6, 16.55], [-4.6, 4.6, 19.8], [-2.3, 6.9, 19.8], [-2.31, 6.88, 23.32], [-4.63, 4.58, 23.16], [-4.56, 4.54, 26.23], [-2.29, 6.78, 26.51], [-0.01, 0.01, 6.93], [2.3, 2.3, 6.78], [-6.9, 6.9, 9.9], [-4.6, 9.2, 10.0], [0.0, 0.0, 13.29], [2.3, 2.3, 13.29], [2.3, 2.3, 16.55], [0.0, 0.0, 16.55], [0.0, 0.0, 19.8], [2.3, 2.3, 19.8], [2.28, 2.33, 23.11], [-4.59, 9.18, 23.07], [0.05, 0.12, 26.38], [-6.78, 6.94, 26.5], [-0.01, 4.61, 6.93], [-2.31, 2.3, 6.78], [-2.3, 2.3, 9.9], [-0.0, 4.6, 10.0], [-0.0, 4.6, 13.29], [-2.3, 2.3, 13.29], [-2.3, 2.3, 16.55], [-0.0, 4.6, 16.55], [-0.0, 4.6, 19.8], [-2.3, 2.3, 19.8], [-2.29, 2.25, 23.13], [-0.02, 4.58, 22.92], [-0.0, 4.62, 26.12], [-2.29, 2.25, 26.19], [-4.55, 3.85, 53.7], [-4.66, 6.73, 53.43], [-5.68, 5.2, 52.83], [-2.04, 5.22, 52.51], [-3.48, 3.75, 52.11], [-7.03, 3.76, 52.04], [-3.55, 6.55, 51.86], [-7.18, 6.31, 51.72], [0.18, 6.68, 51.4], [-8.26, 5.02, 50.87], [-0.93, 5.25, 50.94], [-4.68, 8.02, 50.85], [-2.14, 3.62, 50.46], [-5.62, 3.57, 50.46], [-2.17, 6.34, 50.06], [-5.72, 6.41, 50.19], [-0.1, 1.54, 49.82], [-7.01, 4.81, 49.48], [0.08, 4.47, 49.54], [-3.55, 4.9, 49.44], [-1.1, 2.92, 48.72], [-4.64, 3.29, 48.7], [2.42, 2.97, 48.62], [-4.6, 6.26, 48.38], [1.09, 1.43, 48.01], [-2.44, 1.54, 48.02], [1.08, 4.27, 47.77], [-2.45, 4.19, 47.67], [-4.56, 9.01, 47.42], [-3.86, 2.77, 47.08], [-5.36, 7.36, 47.08], [-0.06, 5.72, 46.74], [-6.78, 5.93, 46.48], [-1.09, 1.27, 46.39], [2.42, 3.99, 46.14], [-1.09, 4.11, 46.11], [-4.67, 3.86, 45.8], [-2.44, 2.57, 45.54], [-4.56, 6.85, 45.47], [1.08, 2.61, 45.42], [-5.7, 5.23, 44.72], [-0.06, 0.97, 44.68], [-2.18, 5.26, 44.6], [0.05, 3.96, 44.33], [-3.52, 3.72, 44.03], [-7.04, 3.85, 44.0], [-3.52, 6.57, 43.75], [-7.05, 6.49, 43.65], [0.04, 6.71, 43.4], [-8.46, 5.07, 43.07], [-0.76, 5.06, 43.06], [-4.66, 8.02, 42.72], [-2.18, 3.63, 42.47], [-5.7, 3.57, 42.37], [-2.18, 6.29, 42.13], [-5.69, 6.41, 42.1], [-0.07, 1.56, 41.78], [-7.04, 4.87, 41.53], [0.04, 4.55, 41.45], [-3.52, 4.91, 41.41], [-1.1, 2.93, 40.7], [-4.66, 3.28, 40.66], [2.42, 2.96, 40.59], [-4.55, 6.26, 40.32], [1.08, 1.42, 40.01], [-2.44, 1.54, 39.98], [1.08, 4.27, 39.74], [-2.45, 4.19, 39.64], [-4.56, 9.01, 39.39], [-3.86, 2.77, 39.05], [-5.36, 7.36, 39.05], [-0.06, 5.72, 38.71], [-6.78, 5.93, 38.45], [-1.09, 1.27, 38.36], [2.42, 3.99, 38.11], [-1.09, 4.11, 38.08], [-4.67, 3.86, 37.77], [-2.44, 2.57, 37.51], [-4.56, 6.85, 37.44], [1.08, 2.61, 37.39], [-5.7, 5.23, 36.69], [-0.06, 0.97, 36.65], [-2.18, 5.26, 36.57], [0.05, 3.96, 36.3], [-3.52, 3.72, 36.0], [-7.04, 3.85, 35.97], [-3.52, 6.57, 35.72], [-7.05, 6.49, 35.62], [0.04, 6.71, 35.37], [-8.46, 5.07, 35.03], [-0.76, 5.06, 35.03], [-4.66, 8.03, 34.69], [-2.18, 3.64, 34.44], [-5.7, 3.57, 34.34], [-2.17, 6.29, 34.09], [-5.7, 6.4, 34.1], [-0.03, 1.56, 33.73], [-7.04, 4.87, 33.49], [0.03, 4.54, 33.41], [-3.52, 4.92, 33.39], [-1.07, 2.93, 32.67], [-4.7, 3.35, 32.57], [2.39, 3.01, 32.62], [-4.52, 6.29, 32.28], [1.1, 1.42, 31.92], [-2.44, 1.48, 32.04], [1.01, 4.26, 31.65], [-2.47, 4.22, 31.66], [-4.53, 9.0, 31.26], [-3.69, 2.58, 31.18], [-5.56, 7.41, 31.24], [-0.19, 5.76, 30.71], [-6.65, 6.11, 30.38], [-1.07, 1.3, 30.28], [2.4, 4.06, 30.05], [-1.15, 4.08, 30.03], [-2.59, 2.64, 29.61], [1.09, 2.6, 29.26], [0.02, 1.04, 28.65], [-0.03, 4.03, 28.4]], "relaxed_positions_A": [[-4.61, 4.61, 6.93], [-2.31, 6.9, 6.78], [-2.3, 6.9, 9.9], [-4.6, 4.6, 10.0], [-4.6, 4.6, 13.29], [-2.3, 6.9, 13.29], [-2.3, 6.9, 16.55], [-4.6, 4.6, 16.55], [-4.6, 4.6, 19.8], [-2.3, 6.9, 19.8], [-2.33, 6.91, 23.22], [-4.63, 4.62, 23.14], [-4.58, 4.58, 26.2], [-2.3, 6.87, 26.5], [-0.01, 0.01, 6.93], [2.3, 2.3, 6.78], [-6.9, 6.9, 9.9], [-4.6, 9.2, 10.0], [0.0, 0.0, 13.29], [2.3, 2.3, 13.29], [2.3, 2.3, 16.55], [0.0, 0.0, 16.55], [0.0, 0.0, 19.8], [2.3, 2.3, 19.8], [2.25, 2.35, 23.04], [-4.59, 9.21, 23.07], [0.01, 0.13, 26.34], [-6.81, 6.97, 26.52], [-0.01, 4.61, 6.93], [-2.31, 2.3, 6.78], [-2.3, 2.3, 9.9], [-0.0, 4.6, 10.0], [0.0, 4.6, 13.29], [-2.3, 2.3, 13.29], [-2.3, 2.3, 16.55], [0.0, 4.6, 16.55], [0.0, 4.6, 19.8], [-2.3, 2.3, 19.8], [-2.31, 2.29, 23.11], [-0.02, 4.61, 22.93], [-0.0, 4.68, 26.11], [-2.31, 2.3, 26.21], [-4.55, 3.85, 53.7], [-4.66, 6.73, 53.42], [-5.67, 5.2, 52.83], [-2.04, 5.21, 52.51], [-3.47, 3.75, 52.11], [-7.02, 3.75, 52.04], [-3.55, 6.54, 51.86], [-7.17, 6.31, 51.72], [0.18, 6.68, 51.4], [-8.25, 5.01, 50.86], [-0.92, 5.25, 50.93], [-4.68, 8.02, 50.85], [-2.14, 3.62, 50.45], [-5.62, 3.56, 50.46], [-2.16, 6.34, 50.06], [-5.72, 6.4, 50.19], [-0.09, 1.53, 49.82], [-7.0, 4.81, 49.48], [0.09, 4.47, 49.54], [-3.54, 4.9, 49.44], [-1.09, 2.92, 48.71], [-4.64, 3.28, 48.7], [2.43, 2.96, 48.61], [-4.59, 6.26, 48.38], [1.09, 1.43, 48.01], [-2.44, 1.54, 48.01], [1.09, 4.26, 47.77], [-2.44, 4.18, 47.66], [-4.56, 9.01, 47.42], [-3.85, 2.77, 47.08], [-5.36, 7.36, 47.07], [-0.06, 5.72, 46.73], [-6.77, 5.93, 46.48], [-1.09, 1.26, 46.39], [2.43, 3.98, 46.14], [-1.09, 4.1, 46.11], [-4.67, 3.85, 45.8], [-2.44, 2.57, 45.54], [-4.55, 6.85, 45.46], [1.09, 2.6, 45.42], [-5.7, 5.22, 44.71], [-0.05, 0.97, 44.68], [-2.17, 5.26, 44.6], [0.05, 3.96, 44.33], [-3.52, 3.72, 44.03], [-7.04, 3.84, 44.0], [-3.52, 6.57, 43.75], [-7.04, 6.49, 43.65], [0.05, 6.71, 43.4], [-8.45, 5.07, 43.06], [-0.76, 5.06, 43.06], [-4.66, 8.02, 42.72], [-2.17, 3.63, 42.46], [-5.69, 3.56, 42.37], [-2.17, 6.29, 42.12], [-5.69, 6.4, 42.1], [-0.07, 1.55, 41.78], [-7.04, 4.87, 41.52], [0.05, 4.55, 41.45], [-3.51, 4.91, 41.4], [-1.09, 2.92, 40.7], [-4.65, 3.27, 40.66], [2.43, 2.96, 40.58], [-4.55, 6.26, 40.31], [1.09, 1.42, 40.01], [-2.44, 1.54, 39.98], [1.09, 4.26, 39.73], [-2.44, 4.19, 39.64], [-4.56, 9.01, 39.38], [-3.85, 2.77, 39.05], [-5.36, 7.36, 39.04], [-0.06, 5.72, 38.7], [-6.77, 5.93, 38.45], [-1.09, 1.26, 38.36], [2.43, 3.98, 38.11], [-1.09, 4.1, 38.08], [-4.67, 3.85, 37.77], [-2.44, 2.57, 37.51], [-4.55, 6.85, 37.43], [1.09, 2.6, 37.39], [-5.7, 5.22, 36.68], [-0.05, 0.97, 36.64], [-2.17, 5.26, 36.57], [0.05, 3.96, 36.3], [-3.52, 3.72, 35.99], [-7.04, 3.84, 35.96], [-3.52, 6.57, 35.72], [-7.04, 6.49, 35.62], [0.05, 6.71, 35.37], [-8.45, 5.07, 35.03], [-0.76, 5.06, 35.03], [-4.66, 8.03, 34.69], [-2.17, 3.63, 34.45], [-5.7, 3.56, 34.34], [-2.17, 6.28, 34.09], [-5.7, 6.4, 34.08], [-0.03, 1.58, 33.74], [-7.04, 4.86, 33.49], [0.04, 4.54, 33.41], [-3.52, 4.9, 33.38], [-1.08, 2.93, 32.68], [-4.7, 3.35, 32.58], [2.42, 3.02, 32.6], [-4.51, 6.26, 32.29], [1.1, 1.41, 31.93], [-2.47, 1.5, 32.05], [1.03, 4.26, 31.64], [-2.47, 4.18, 31.66], [-4.52, 9.0, 31.29], [-3.73, 2.56, 31.16], [-5.52, 7.4, 31.22], [-0.18, 5.72, 30.7], [-6.64, 6.09, 30.42], [-1.05, 1.27, 30.26], [2.43, 4.04, 30.09], [-1.15, 4.06, 29.99], [-2.58, 2.61, 29.64], [1.1, 2.6, 29.27], [0.03, 1.02, 28.67], [-0.02, 4.02, 28.42]], "largest_force_eV_per_A": 0.022}, "notes_on_the_results": {"warnings": ["Spin–orbit coupling may close or invert PbTe's gap, so its edges may be out by a few tenths of an eV.", "TiNb₃O₆'s bare levels, and so the dipole, are those of its partly filled plane, and may be far from a real surface's. So may the line-up, where the crystals hardly bond.", "The comparison with measurements had no search of the whole zone, and took every spin–orbit shift from r²SCAN, so it doesn't test how the edges of PbTe are found here."]}, "run_times": ["structure search with the learned potential PET-MAD and D3 (162 atoms): 351 s on 16 vCPUs (AMD EPYC).", "r²SCAN+rVV10 potentials and edges of a bulk crystal in our DFT code, 2 runs (2 to 20 atoms): 7 to 8 s each on 16 vCPUs (AMD EPYC, Intel Xeon).", "HSE06 band edges of a bulk crystal in our DFT code (2 atoms): 7 s on 16 vCPUs (AMD EPYC).", "HSE06 band edges of a bulk crystal in our DFT code (20 atoms): 40 s on 60 vCPUs (AMD EPYC).", "r²SCAN+rVV10 relaxation of a slab in our DFT code, 3 runs (42 to 162 atoms): 25 to 1,545 s each on 16 vCPUs (AMD EPYC, Intel Xeon).", "r²SCAN+rVV10 single point of a slab in our DFT code, 3 runs (42 to 162 atoms): 15 to 185 s each on 16 vCPUs (AMD EPYC, Intel Xeon).", "HSE06 band edges of PbTe, at listed points and over the zone, in our DFT code (2 atoms): 8 s on 16 vCPUs (AMD EPYC).", "HSE06 band edges of PbTe over the zone, without and with spin–orbit coupling, each started from r²SCAN, in our DFT code (2 atoms): 23 s on 16 vCPUs (Intel Xeon).", "HSE06 band edges of TiNb₃O₆, at listed points and over the zone, in our DFT code (20 atoms): 23 s on 16 vCPUs (AMD EPYC)."]}